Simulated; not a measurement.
{"property": "ideal tensile strength", "host": "Ag3Sn", "host_structure": "D0a", "load": "tension along [0 0 1]", "series": ["Ideal strengths of D0a Ag3Sn", "The ideal strength of D0a crystals in tension along [0 0 1]"], "definition": "The crystal is stretched along [0 0 1], which is z, with its atoms and the other five stresses relaxed. The x axis is along [1 0 0]. The ideal strength is the first peak of the true stress against the engineering strain, along a path that keeps the cell's periodicity and the symmetry that the load leaves. It is an upper bound for a crystal with no defects, and real ones usually fail far below it.", "method": "r²SCAN, PBEsol and RPBE each relaxed the crystal and followed its own path, in VASP 6.6.1 (a patched build), in a cell of 8 atoms with 648 k-points and Methfessel–Paxton smearing of 0.2 eV. All values are from plane waves to 600 eV and the PAW datasets Ag_sv_GW and Sn_d_GW. Stresses were corrected for the basis's Pulay stress. An optimiser of ours relaxed whatever the load's symmetry leaves free, until what was left should change the stress by about 1% or 0.02 GPa, though a point, even the peak, can be some 6% high where the crystal is about to give way. The highest point was then nudged, within that symmetry, and relaxed again more tightly. A fall of under 2% or 0.12 GPa isn't counted as a peak. The peak is the highest calculated point, so its strain can be off by half a step, and its stress can be about 2% low. The runs had no spin. r²SCAN's path was tested near its highest stress, and further back if it was unstable there. The test took the phonons by finite displacements (Phonopy), at the 4 wavevectors of a supercell of 32 atoms with 64 k-points, and long waves in every direction from the elastic constants under that stress. It misses instabilities at other wavevectors, and any that has healed by that strain. Wavevectors are in the conventional cell's reciprocal vectors. There is no spin–orbit coupling, zero-point motion or temperature.", "known_errors": "On the cases calculated so far, the main method missed its check against published measurements, most of them taken from abstracts or at second hand: the limit in tension should be at least the strength of the best whiskers, nanowires and sheets, and was 2.4 times that at the median of 31 axes. But it was over 10% below in 5, mostly fcc metals along [1 1 0], whose measurements are themselves doubtful. Over all, the order was right in 84% of the pairs whose measurements differ by over 30%. In a sample of cases, a finer k-mesh with less smearing moved most peaks by under 1%, but several metals' by up to 7%. Where a curve pauses, the mesh can also decide whether that pause counts as the first peak, and so change the value severalfold. Single points in a second code, our DFT code, on the same structures gave most peak stresses within 2%, and all over 1 GPa within 6%. A metal's first slope is less certain than its peak. ", "peak_stress_GPa": {"r2SCAN": 4.9, "PBEsol": 5.64, "RPBE": 3.85}, "agreement": "The methods span 1.79 GPa, or 37% of their mean size.", "strain_at_the_peak_percent": {"r2SCAN": 20.0, "PBEsol": 18.6, "RPBE": 22.5}, "how_the_path_ends": {"r2SCAN, PBEsol and RPBE": "The stress passes through a smooth peak."}, "earlier_instability": "In r²SCAN the path becomes unstable at about 16.4% strain and 4.78 GPa, which is 98% of its highest stress, by a long elastic wave that runs along about (1, 0, 0) in x, y and z and moves the atoms along (0, 0, 1). Beyond that the crystal would leave this path. It may fail there, or turn into a less symmetric form that carries more, which wasn't followed.", "peak_stress_over_modulus_under_this_load_r2SCAN": 0.075, "unstrained_crystal": {"space_group": "Pmmn (59)", "conventional_cell_to_which_the_indices_refer": {"r2SCAN": {"a_ang": 6.041, "b_ang": 4.814, "c_ang": 5.19}, "PBEsol": {"a_ang": 5.95, "b_ang": 4.762, "c_ang": 5.133}, "RPBE": {"a_ang": 6.18, "b_ang": 4.938, "c_ang": 5.313}}, "modulus_under_this_load_from_the_elastic_constants_r2SCAN_GPa": 65, "the_same_from_a_parabola_through_the_path's_first_three_points_r2SCAN_GPa": 66, "structure_r2SCAN": {"cell_ang": [[0.0, 4.814, 0.0], [6.041, 0.0, 0.0], [0.0, 0.0, -5.19]], "atoms_ang": ["Ag 0.000 2.407 -3.499", "Ag 3.020 0.000 -1.691", "Ag 1.514 0.000 -4.342", "Ag 4.527 0.000 -4.342", "Ag 1.506 2.407 -0.848", "Ag 4.534 2.407 -0.848", "Sn 0.000 0.000 -1.718", "Sn 3.020 2.407 -3.472"]}}, "path_r2SCAN": {"columns": ["strain_percent", "stress_GPa", "energy_meV_per_atom", "volume_change_percent", "strain_along_x_percent", "strain_along_y_percent", "the_Ag–Ag_bond_that_stretches_most_ang"], "rows": ["0.0 | -0.01 | 0.0 | 0.0 | 0.0 | 0.0 | 3.049", "1.0 | 0.62 | 0.4 | 0.3 | -0.4 | -0.4 | 3.075", "2.5 | 1.46 | 2.2 | 0.7 | -0.8 | -1.0 | 3.12", "5.0 | 2.63 | 8.1 | 1.5 | -1.4 | -2.0 | 3.2", "7.5 | 3.32 | 16.7 | 2.2 | -1.9 | -3.0 | 3.288", "10.0 | 3.99 | 26.8 | 3.2 | -2.4 | -3.9 | 3.384", "12.5 | 4.64 | 38.8 | 4.3 | -2.8 | -4.6 | 3.478", "13.8 | 4.66 | 45.2 | 4.7 | -3.1 | -5.1 | 3.529", "15.0 | 4.67 | 51.5 | 5.1 | -3.3 | -5.5 | 3.579", "17.5 | 4.87 | 64.3 | 6.1 | -3.5 | -6.4 | 3.672", "20.0 | 4.9 | 77.2 | 6.9 | -3.7 | -7.4 | 3.76", "22.5 | 4.88 | 90.0 | 7.7 | -4.1 | -8.3 | 3.842", "25.0 | 4.84 | 102.6 | 8.4 | -4.4 | -9.3 | 3.925", "27.5 | 4.72 | 114.7 | 9.0 | -4.6 | -10.4 | 3.99"]}, "tests_of_stability_r2SCAN": {"columns": ["strain_percent", "lowest_phonon", "stiffness_of_the_softest_long_wave_GPa"], "rows": ["12.5 | 0.84 THz at q = (0, 0.5, 0.5) | 3.5", "15.0 | 0.67 THz at Γ | 1.4", "17.5 | 0.53 THz at Γ | -1.2"]}, "path_PBEsol_strain_percent_and_stress_GPa": "0.0 0.0; 1.0 0.69; 2.5 1.7; 5.0 3.04; 7.5 3.9; 10.0 4.7; 11.2 5.05; 11.9 5.21; 12.5 5.3; 13.8 5.31; 15.0 5.37; 17.5 5.6; 18.6 5.64; 20.0 5.61; 22.5 5.51; 25.0 5.51; 27.5 5.49", "path_RPBE_strain_percent_and_stress_GPa": "0.0 0.01; 1.0 0.51; 2.5 1.19; 5.0 2.06; 7.5 2.45; 10.0 2.99; 12.5 3.46; 15.0 3.54; 17.5 3.66; 20.0 3.8; 22.5 3.85; 25.0 3.83; 27.5 3.83; 30.0 3.56", "at_the_highest_stress_r2SCAN": {"space_group": "Pmmn (59)", "stresses_xx_yy_zz_yz_xz_xy_GPa_tension_positive": [0.0, 0.0, 4.9, 0.0, 0.0, 0.0], "bonds_in_the_cell_with_their_lengths_unstrained_and_here_ang": ["4 Ag–Ag: 3.05 to 3.76", "4 Ag–Sn: 2.98 to 3.52", "4 Ag–Sn: 3.03 to 3.38", "4 Ag–Ag: 2.95 to 3.09", "4 Ag–Sn: 2.99 to 3.06", "8 Ag–Sn: 2.97 to 2.98", "2 Ag–Ag: 3.03 to 2.98", "4 Ag–Ag: 2.94 to 2.87", "4 Ag–Sn: 3.02 to 2.94", "8 Ag–Ag: 2.97 to 2.84", "2 Ag–Ag: 3.01 to 2.84"], "structure": {"cell_ang": [[0.0, 4.456, 0.0], [5.815, 0.0, 0.0], [0.0, 0.0, -6.228]], "atoms_ang": ["Ag 0.000 2.228 -4.387", "Ag 2.907 0.000 -1.841", "Ag 1.490 0.000 -5.324", "Ag 4.325 0.000 -5.324", "Ag 1.418 2.228 -0.904", "Ag 4.397 2.228 -0.904", "Sn 0.000 0.000 -2.286", "Sn 2.907 2.228 -3.942"]}}, "run_times": ["r²SCAN relaxation of the crystal, in VASP (8 atoms): 1,556 s on 32 vCPUs (AMD EPYC).", "r²SCAN relaxations along the path, in VASP, 5 runs (8 atoms): 759 to 1,611 s each on 32 vCPUs (AMD EPYC).", "r²SCAN phonons and stiffness of the unstrained crystal, in VASP (32 atoms): 25,484 s on 32 vCPUs (AMD EPYC).", "r²SCAN phonons and stiffness of the strained crystal, in VASP, 3 runs (32 atoms): 18,762 to 23,756 s each on 32 vCPUs (AMD EPYC).", "PBEsol relaxation of the crystal, in VASP (8 atoms): 314 s on 32 vCPUs (AMD EPYC).", "PBEsol relaxations along the path, in VASP, 3 runs (8 atoms): 839 to 1,363 s each on 32 vCPUs (AMD EPYC, Intel Xeon).", "RPBE relaxation of the crystal, in VASP (8 atoms): 453 s on 32 vCPUs (AMD EPYC).", "RPBE relaxations along the path, in VASP, 3 runs (8 atoms): 813 to 1,330 s each on 32 vCPUs (AMD EPYC, Intel Xeon)."]}